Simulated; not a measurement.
{"series": "Reactions of Cu(P(CH3)3)Cp in the gas: abstraction at C–H", "what_changes": "the other molecule", "about": "These values are gathered from the members' own records, and the series may have further members that aren't given here. A pair of members is compared in the methods that have both. The methods disagree on it if two put it in opposite orders, each by more than any stated margin, and it's otherwise too close to tell if one is within that margin. Signs are counted likewise. A percentage is null where the mean size is within the margin. Agreement between methods doesn't show that they're right.", "quantities": [{"quantity": "the reaction's enthalpy at 298 K, in kJ/mol", "methods_and_checks": ["Single points in def2-TZVPD in PySCF, on ωB97X-D3(BJ) structures (or in a few cases ωB97X-V's) that the learned potential OrbMol-v2 proposed, with harmonic thermal terms. Each is one reaction of free molecules in the gas, which was listed by rule, and the pair may react faster in another way. Against measurements on small molecules, ωB97M-V missed three of our five marks. Its reaction enthalpies are off by 7 kJ/mol on average (8%) in 27 cases with no transition metal, which passed, and by 20 (24%) in 14 with one, which missed. Its 16 rates of abstraction are off threefold on average, which passed. Its 12 other rates are off twentyfold, and their changes between like cases by 106%, which missed. The worst are its only two of transition metals: Ti(NMe2)4 with NH3 is ten million times too slow, for no known reason, and Fe(CO)4 with H2, which changes spin, 20,000 times too fast. Its 20 activation energies are off by 7 kJ/mol (42%), which missed. In that order CCSD(T), which lacks that Ti case, is off by 6%, 16%, elevenfold, eightfold and 21%. Four more cases have no calculated rate. Nearly all the rates are of silanes and germanes, and none is of Mo, W, Ru, Rh or Ir, nor of an exchange between centres, a silylation, an addition to an oxo or a transfer of O."], "members": [{"member": "Cu(P(CH3)3)Cp + CH3 → Cu(P(CH2)(CH3)2)Cp + CH4 (Cp is cyclopentadienyl, C5H5)", "ωB97M-V": -17.1, "PW6B95-D3(BJ)": -25.8, "PBE0-D3(BJ)": -21.7, "r²SCAN-D4": -24.3}, {"member": "Cu(P(CH3)3)Cp + Cl → Cu(P(CH2)(CH3)2)Cp + HCl (Cp is cyclopentadienyl, C5H5)", "note": "Its own record has doubts.", "ωB97M-V": -9.6, "PW6B95-D3(BJ)": -15.3, "PBE0-D3(BJ)": -18.2, "r²SCAN-D4": -32.4}, {"member": "Cu(P(CH3)3)Cp + H → Cu(P(CH2)(CH3)2)Cp + H2 (Cp is cyclopentadienyl, C5H5)", "ωB97M-V": -9.5, "PW6B95-D3(BJ)": -17.5, "PBE0-D3(BJ)": -10.5, "r²SCAN-D4": -33.1}, {"member": "Cu(P(CH3)3)Cp + NH2 → Cu(P(CH2)(CH3)2)Cp + NH3 (Cp is cyclopentadienyl, C5H5)", "note": "Its own record has doubts.", "ωB97M-V": -25.5, "PW6B95-D3(BJ)": -30.8, "PBE0-D3(BJ)": -30.2, "r²SCAN-D4": -34.4}, {"member": "Cu(P(CH3)3)Cp + O → Cu(P(CH2)(CH3)2)Cp + OH (Cp is cyclopentadienyl, C5H5) (O as a triplet)", "note": "Its own record has doubts.", "ωB97M-V": -8.1, "PW6B95-D3(BJ)": -12.5, "PBE0-D3(BJ)": -18.1, "r²SCAN-D4": -39.2}, {"member": "Cu(P(CH3)3)Cp + OH → Cu(P(CH2)(CH3)2)Cp + H2O (Cp is cyclopentadienyl, C5H5)", "note": "Its own record has doubts.", "ωB97M-V": -68.0, "PW6B95-D3(BJ)": -72.9, "PBE0-D3(BJ)": -73.4, "r²SCAN-D4": -82.7}], "agreement": {"margin": 4.0, "all methods": {"on_each_member's_sign": {"agree": 6, "disagree": 0}, "on_each_pair's_order": {"agree": 6, "disagree": 5, "too_close_to_tell": 4}}, "PW6B95-D3(BJ) against ωB97M-V": {"on_each_member's_sign": {"agree": 6, "disagree": 0}, "on_each_pair's_order": {"agree": 12, "disagree": 0, "too_close_to_tell": 3}, "mean_difference": -6.17, "mean_absolute_difference_as_percent_of_the_mean_size": 26.9, "mean_absolute_difference_in_changes_between_members_as_percent_of_their_mean_size": 8.8}, "PBE0-D3(BJ) against ωB97M-V": {"on_each_member's_sign": {"agree": 6, "disagree": 0}, "on_each_pair's_order": {"agree": 10, "disagree": 0, "too_close_to_tell": 5}, "mean_difference": -5.72, "mean_absolute_difference_as_percent_of_the_mean_size": 24.9, "mean_absolute_difference_in_changes_between_members_as_percent_of_their_mean_size": 16.3}, "r²SCAN-D4 against ωB97M-V": {"on_each_member's_sign": {"agree": 6, "disagree": 0}, "on_each_pair's_order": {"agree": 6, "disagree": 4, "too_close_to_tell": 5}, "mean_difference": -18.1, "mean_absolute_difference_as_percent_of_the_mean_size": 78.6, "mean_absolute_difference_in_changes_between_members_as_percent_of_their_mean_size": 48.4}}}, {"quantity": "the enthalpy of the fastest path's highest saddle over the free reactants at 298 K, in kJ/mol", "methods_and_checks": ["Single points in def2-TZVPD in PySCF, on ωB97X-D3(BJ) structures (or in a few cases ωB97X-V's) that the learned potential OrbMol-v2 proposed, with harmonic thermal terms. Each is one reaction of free molecules in the gas, which was listed by rule, and the pair may react faster in another way. Against measurements on small molecules, ωB97M-V missed three of our five marks. Its reaction enthalpies are off by 7 kJ/mol on average (8%) in 27 cases with no transition metal, which passed, and by 20 (24%) in 14 with one, which missed. Its 16 rates of abstraction are off threefold on average, which passed. Its 12 other rates are off twentyfold, and their changes between like cases by 106%, which missed. The worst are its only two of transition metals: Ti(NMe2)4 with NH3 is ten million times too slow, for no known reason, and Fe(CO)4 with H2, which changes spin, 20,000 times too fast. Its 20 activation energies are off by 7 kJ/mol (42%), which missed. In that order CCSD(T), which lacks that Ti case, is off by 6%, 16%, elevenfold, eightfold and 21%. Four more cases have no calculated rate. Nearly all the rates are of silanes and germanes, and none is of Mo, W, Ru, Rh or Ir, nor of an exchange between centres, a silylation, an addition to an oxo or a transfer of O."], "members": [{"member": "Cu(P(CH3)3)Cp + CH3 → Cu(P(CH2)(CH3)2)Cp + CH4 (Cp is cyclopentadienyl, C5H5)", "ωB97M-V": 49.1, "PW6B95-D3(BJ)": 39.1, "PBE0-D3(BJ)": 34.1, "r²SCAN-D4": 35.3}, {"member": "Cu(P(CH3)3)Cp + Cl → Cu(P(CH2)(CH3)2)Cp + HCl (Cp is cyclopentadienyl, C5H5)", "note": "Its own record has doubts.", "ωB97M-V": -21.1, "PW6B95-D3(BJ)": -48.2, "PBE0-D3(BJ)": -60.0, "r²SCAN-D4": -86.4}, {"member": "Cu(P(CH3)3)Cp + H → Cu(P(CH2)(CH3)2)Cp + H2 (Cp is cyclopentadienyl, C5H5)", "ωB97M-V": 35.9, "PW6B95-D3(BJ)": 24.2, "PBE0-D3(BJ)": 20.5, "r²SCAN-D4": 0.8}, {"member": "Cu(P(CH3)3)Cp + NH2 → Cu(P(CH2)(CH3)2)Cp + NH3 (Cp is cyclopentadienyl, C5H5)", "note": "Its own record has doubts.", "ωB97M-V": -7.2, "PW6B95-D3(BJ)": -15.8, "PBE0-D3(BJ)": -29.2, "r²SCAN-D4": -34.7}, {"member": "Cu(P(CH3)3)Cp + O → Cu(P(CH2)(CH3)2)Cp + OH (Cp is cyclopentadienyl, C5H5) (O as a triplet)", "note": "Its own record has doubts.", "ωB97M-V": -88.5, "PW6B95-D3(BJ)": -105.0, "PBE0-D3(BJ)": -112.6, "r²SCAN-D4": -151.8}, {"member": "Cu(P(CH3)3)Cp + OH → Cu(P(CH2)(CH3)2)Cp + H2O (Cp is cyclopentadienyl, C5H5)", "note": "Its own record has doubts.", "ωB97M-V": -46.0, "PW6B95-D3(BJ)": -63.5, "PBE0-D3(BJ)": -66.1, "r²SCAN-D4": -82.9}], "agreement": {"margin": 4.0, "all methods": {"on_each_member's_sign": {"agree": 5, "disagree": 0, "too_close_to_tell": 1}, "on_each_pair's_order": {"agree": 14, "disagree": 0, "too_close_to_tell": 1}}, "PW6B95-D3(BJ) against ωB97M-V": {"on_each_member's_sign": {"agree": 6, "disagree": 0}, "on_each_pair's_order": {"agree": 15, "disagree": 0}, "mean_difference": -15.2, "mean_absolute_difference_as_percent_of_the_mean_size": 36.9, "mean_absolute_difference_in_changes_between_members_as_percent_of_their_mean_size": 12.6}, "PBE0-D3(BJ) against ωB97M-V": {"on_each_member's_sign": {"agree": 6, "disagree": 0}, "on_each_pair's_order": {"agree": 15, "disagree": 0}, "mean_difference": -22.6, "mean_absolute_difference_as_percent_of_the_mean_size": 54.7, "mean_absolute_difference_in_changes_between_members_as_percent_of_their_mean_size": 15.6}, "r²SCAN-D4 against ωB97M-V": {"on_each_member's_sign": {"agree": 5, "disagree": 0, "too_close_to_tell": 1}, "on_each_pair's_order": {"agree": 14, "disagree": 0, "too_close_to_tell": 1}, "mean_difference": -40.3, "mean_absolute_difference_as_percent_of_the_mean_size": 97.6, "mean_absolute_difference_in_changes_between_members_as_percent_of_their_mean_size": 38.7}}}]}